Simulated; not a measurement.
{"formula": "Ca2Zr7O16", "space_group": "R-3", "property": "phonon spectrum", "method": {"name": "harmonic phonons by finite displacements in r²SCAN", "program": "The DFT code for the forces and phonopy 4.13 for the interpolation, with our own scripts for the force constants and sums", "known_error": "In our tests of r²SCAN on insulators without moments, the highest optical frequency at Γ, without any longitudinal shift, was typically 1.3% from the measured one (91 crystals) and the entropy at 298 K 1.2% (62), with nine in ten within about 6 and 4%, but one soft polar mode was 30% too low."}, "notes": ["The force constants are from frozen waves at 4 distinct wavevectors, on a superlattice that is at least 12 Å across.", "The LO–TO splitting is from Born charges and ε∞ found by perturbation theory with r²SCAN.", "The sums over the modes are given whether or not the crystal survives to each temperature, and leave out anharmonicity and thermal expansion.", "An instability between the calculated wavevectors could be missed, as could a weak one to a uniform strain.", "The Debye temperature is that of a Debye spectrum with the same mean frequency, and can lie far from the usual one, which rests on the sound waves.", "The dispersion's lines are in the reciprocal axes of the conventional cell, and run from Γ up to the wave that doubles the primitive cell. A point with * is interpolated, which is least sure for the lowest branches, and can make a real mode imaginary. At ζ = 0 the longitudinal modes have their shift for that direction.", "Wavevectors q are in the reciprocal axes of the conventional cell.", "The remaining notes are on the crystal's structure and ground state.", "The gap in r²SCAN is typically 20 to 30% too narrow, by our tests."], "structure": {"cell": {"a": 6.368, "c": 26.512}, "sites": [["Ca", "6c", 0, 0, 0.3331], ["Zr", "3a", 0, 0, 0], ["Zr", "18f", 0.001, 0.3734, 0.8862], ["O", "6c", 0, 0, 0.2386], ["O", "6c", 0, 0, 0.425], ["O", "18f", 0.0086, 0.2903, 0.9599], ["O", "18f", 0.0142, 0.2906, 0.1361]], "relaxed_in": "r²SCAN", "starting_structure": "a guess, made by putting other elements into another crystal's structure, and relaxing or resizing it with learned potentials"}, "values": {"has_imaginary_modes": false, "highest_frequency_cm-1": 788, "optical_frequencies_at_gamma_cm-1": [116, 116, 128, 128, 142, 145, 149, 149, 164, 164, 177, 177, 192, 192, 192, 193, 202, 209, 218, 218, 218, 252, 252, 255, 258, 273, 273, 280, 290, 290, 301, 305, 305, 307, 307, 314, 346, 346, 358, 381, 382, 382, 383, 384, 384, 390, 390, 430, 440, 440, 460, 460, 469, 469, 476, 515, 515, 548, 548, 557, 557, 578, 593, 593, 599, 599, 635, 713, 713, 724, 724, 785], "frequencies_at_zone_boundary_cm-1": {"q = (0, 0, 3/2)": [70, 70, 84, 84, 125, 131, 131, 132, 143, 148, 148, 154, 162, 162, 182, 182, 188, 188, 193, 201, 211, 220, 220, 227, 248, 248, 254, 256, 256, 278, 285, 297, 297, 302, 311, 314, 314, 326, 326, 354, 354, 355, 357, 357, 382, 382, 395, 395, 400, 440, 442, 442, 454, 464, 473, 473, 481, 492, 514, 544, 544, 555, 555, 578, 592, 592, 602, 602, 604, 713, 713, 724, 724, 742, 788], "q = (0, 1/2, 1)": [105, 112, 120, 120, 132, 132, 137, 142, 143, 150, 157, 159, 160, 166, 170, 173, 188, 192, 202, 209, 210, 212, 219, 223, 228, 231, 247, 251, 262, 267, 273, 283, 294, 302, 311, 311, 319, 328, 331, 334, 338, 348, 358, 366, 378, 379, 393, 399, 412, 416, 431, 439, 456, 458, 471, 486, 498, 514, 525, 530, 551, 554, 564, 566, 568, 593, 602, 606, 670, 697, 709, 712, 725, 730, 774], "q = (1/2, 0, 1/2)": [107, 110, 113, 120, 121, 128, 139, 140, 145, 151, 154, 158, 165, 170, 177, 177, 188, 192, 193, 203, 205, 213, 217, 228, 231, 235, 240, 251, 257, 270, 275, 292, 295, 313, 315, 317, 320, 324, 328, 331, 344, 349, 355, 362, 366, 384, 394, 407, 412, 416, 423, 441, 455, 473, 474, 479, 489, 512, 530, 536, 543, 547, 563, 564, 571, 596, 598, 606, 674, 694, 709, 710, 715, 736, 777]}, "dispersion_cm-1": {"(ζ, 0, 0)": {"ζ = 0": [0, 0, 0, 116, 117, 128, 128, 142, 145, 149, 153, 164, 164, 177, 179, 192, 192, 192, 193, 202, 209, 218, 218, 218, 252, 255, 257, 258, 273, 280, 289, 290, 290, 301, 305, 307, 307, 314, 319, 346, 358, 377, 381, 382, 383, 384, 384, 390, 390, 424, 430, 440, 460, 460, 469, 469, 476, 515, 515, 532, 548, 557, 557, 562, 577, 593, 599, 599, 635, 697, 713, 724, 724, 732, 785], "ζ = 3/4*": [75, 80, 104, 111, 126, 134, 135, 137, 145, 152, 156, 160, 165, 172, 175, 182, 188, 192, 196, 200, 201, 207, 221, 227, 232, 244, 251, 254, 260, 270, 282, 286, 295, 301, 309, 315, 316, 326, 331, 341, 346, 352, 364, 369, 376, 380, 387, 390, 417, 432, 438, 441, 455, 459, 472, 477, 486, 509, 516, 534, 547, 555, 560, 567, 571, 592, 597, 602, 657, 707, 712, 715, 722, 737, 779], "ζ = 3/2": [105, 112, 120, 120, 132, 132, 137, 142, 143, 150, 157, 159, 160, 166, 170, 173, 188, 192, 202, 209, 210, 212, 219, 223, 228, 231, 247, 251, 262, 267, 273, 283, 294, 302, 311, 311, 319, 328, 331, 334, 338, 348, 358, 366, 378, 379, 393, 399, 412, 416, 431, 439, 456, 458, 471, 486, 498, 514, 525, 530, 551, 554, 564, 566, 568, 593, 602, 606, 670, 697, 709, 712, 725, 730, 774]}, "(ζ, ζ, 0)": {"ζ = 0": [0, 0, 0, 116, 117, 128, 128, 142, 145, 149, 153, 164, 164, 177, 179, 192, 192, 192, 193, 202, 209, 218, 218, 218, 252, 255, 257, 258, 273, 280, 289, 290, 290, 301, 305, 307, 307, 314, 319, 346, 358, 377, 381, 382, 383, 384, 384, 390, 390, 424, 430, 440, 460, 460, 469, 469, 476, 515, 515, 532, 548, 557, 557, 562, 577, 593, 599, 599, 635, 697, 713, 724, 724, 732, 785], "ζ = 1/3*": [114, 115, 118, 124, 126, 130, 137, 139, 143, 144, 153, 155, 159, 167, 169, 178, 190, 191, 197, 205, 210, 219, 223, 231, 234, 241, 246, 255, 257, 265, 284, 285, 296, 299, 303, 310, 315, 324, 329, 331, 345, 353, 355, 361, 364, 388, 394, 404, 407, 419, 428, 433, 454, 466, 478, 491, 498, 502, 521, 538, 541, 557, 561, 573, 574, 581, 610, 612, 667, 697, 704, 714, 721, 727, 776], "ζ = 1/2": [105, 112, 120, 120, 132, 132, 137, 142, 143, 150, 157, 159, 160, 166, 170, 173, 188, 192, 202, 209, 210, 212, 219, 223, 228, 231, 247, 251, 262, 267, 273, 283, 294, 302, 311, 311, 319, 328, 331, 334, 338, 348, 358, 366, 378, 379, 393, 399, 412, 416, 431, 439, 456, 458, 471, 486, 498, 514, 525, 530, 551, 554, 564, 566, 568, 593, 602, 606, 670, 697, 709, 712, 725, 730, 774]}, "(0, 0, ζ)": {"ζ = 0": [0, 0, 0, 116, 116, 128, 128, 144, 145, 149, 149, 164, 164, 177, 177, 192, 192, 193, 195, 202, 218, 218, 218, 224, 252, 252, 255, 273, 273, 280, 280, 290, 290, 301, 305, 305, 307, 307, 314, 346, 346, 372, 381, 382, 382, 384, 384, 390, 390, 430, 440, 440, 453, 460, 469, 469, 474, 515, 515, 548, 548, 557, 557, 577, 593, 593, 598, 599, 599, 713, 713, 724, 724, 746, 785], "ζ = 3/4*": [40, 40, 72, 105, 105, 130, 130, 135, 148, 151, 151, 158, 158, 178, 178, 186, 191, 194, 194, 202, 208, 219, 219, 227, 251, 251, 255, 263, 263, 276, 284, 292, 292, 300, 309, 309, 315, 319, 319, 349, 349, 359, 369, 369, 384, 384, 394, 394, 395, 432, 441, 441, 457, 461, 471, 471, 474, 506, 514, 547, 547, 556, 556, 578, 592, 592, 601, 601, 601, 713, 713, 724, 724, 744, 787], "ζ = 3/2": [70, 70, 84, 84, 125, 131, 131, 132, 143, 148, 148, 154, 162, 162, 182, 182, 188, 188, 193, 201, 211, 220, 220, 227, 248, 248, 254, 256, 256, 278, 285, 297, 297, 302, 311, 314, 314, 326, 326, 354, 354, 355, 357, 357, 382, 382, 395, 395, 400, 440, 442, 442, 454, 464, 473, 473, 481, 492, 514, 544, 544, 555, 555, 578, 592, 592, 602, 602, 604, 713, 713, 724, 724, 742, 788]}}, "density_of_states": {"bin_width_cm-1": 40, "percent_of_modes": [0, 1, 4, 11, 10, 9, 7, 8, 7, 7, 5, 5, 4, 5, 6, 2, 1, 4, 2, 1]}, "mean_frequency_cm-1": 356, "mean_frequency_by_element_cm-1": {"Ca": 187, "Zr": 228, "O": 433}, "debye_temperature_of_the_mean_frequency_K": 683, "widest_gap_cm-1": 28, "branch_groups": [{"branches": 74, "range_cm-1": [0, 746], "kinetic_energy_percent": {"O": 64, "Zr": 28}}, {"branches": 1, "range_cm-1": [774, 788], "kinetic_energy_percent": {"O": 96}}], "zero_point_energy_meV_per_atom": 66.2, "vibrational_free_energy_meV_per_atom": {"50 K": 66, "100 K": 65, "200 K": 57, "298 K": 42, "600 K": -42, "1000 K": -207}, "vibrational_entropy_J_per_K_mol_atoms": {"50 K": 0.7, "100 K": 3.8, "200 K": 11.5, "298 K": 18.4, "600 K": 33.5, "1000 K": 45.6}, "isochoric_heat_capacity_J_per_K_mol_atoms": {"50 K": 2.1, "100 K": 7.4, "200 K": 15.2, "298 K": 19.2, "600 K": 23.2, "1000 K": 24.3}, "isochoric_specific_heat_at_298_K_J_per_g_K": 0.492, "mean_on_site_force_constant_N_per_m": {"Ca": 95, "Zr": 356, "O": 204}, "rms_displacement_along_one_axis_at_298_K_Å": {"Ca": 0.085, "Zr": 0.057, "O": 0.076}, "rms_displacement_along_one_axis_at_0_K_Å": {"Ca": 0.05, "Zr": 0.032, "O": 0.055}, "rms_displacement_by_axis_at_298_K_Å": {"Ca": {"c": 0.078, "perpendicular to c": 0.088}, "Zr": {"c": 0.057, "perpendicular to c": 0.057}, "O": {"c": 0.076, "perpendicular to c": 0.076}}}, "ground_state": {"method": "r²SCAN", "program": "dft", "energy_above_hull_meV_per_atom": 0, "magnetic_order": "none"}, "notes_on_the_results": {"notes": ["The optical frequencies at Γ are without the shift of the longitudinal modes, which takes none above the highest.", "The zone's boundary is listed only where a wave doubles the cell. The softest mode there has 77% of its kinetic energy on Zr and 23% on O, and moves the atoms mostly perpendicular to c."]}, "run_times": {"this_property": ["r²SCAN single point, 27 runs (25 atoms, 32 k-points): 11 to 23 s each on 4 vCPUs (AMD EPYC), summing to 9.4 min.", "r²SCAN single point, 91 runs (50 atoms, 16 k-points): 11 to 24 s each on 16 vCPUs (AMD EPYC), summing to 26 min.", "r²SCAN DFPT permittivity and Born charges with their ground state (25 atoms, 32 k-points, further k-points of its own for the field's response): 13 s on 16 vCPUs (AMD EPYC).", "phonopy, phonon spectrum and thermal properties from given force constants (25 atoms): 14 s on 4 vCPUs (AMD EPYC).", "phonopy, phonon density of states from given force constants (25 atoms): 7 s on 4 vCPUs (AMD EPYC).", "phonopy, phonon dispersion from given force constants (25 atoms): 2 s on 4 vCPUs (AMD EPYC).", "Together these used 7.7 vCPU-hours."]}}